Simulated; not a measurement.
{"material": "P-6m2 NbN(10-10) on P4/nmm LaOBr(001)", "family": "metals on semiconductors and insulators", "design": {"substrate": "LaOBr", "film": "NbN P-6m2", "fit": 1}, "method": "One abrupt interface between two stoichiometric slabs in vacuum, at 0 K, with the film strained to the substrate. Indices are on the axes of each space group's standard setting. Each crystal was relaxed beforehand in r²SCAN+rVV10 in VASP. The learned potential PET-MAD ranked its faces and endings, and with D3 chose the arrangement, and but for magnetic metals and some other magnets set the film's thinning and inner displacements and each slab's far face, which DFT holds as they are. r²SCAN+rVV10 in our DFT code (PAW, 480 eV, dipole correction) relaxed up to 6 Å on each side of the interface, and the same atoms of each slab alone, for up to three pairs of endings. The values are those of the pair with the highest work of separation less the cost of its two cuts, which is the potential's less what the bare slabs gain in DFT. Band edges are those of the unstrained bulk crystals in HSE06, plus any spin–orbit shift from r²SCAN in VASP, lined up by the atoms' potentials in each slab's middle, and followed to the interface along any field there.", "check_against_measurements": {"summary": "The barriers were compared with published measurements on 249 pairs, whatever face was measured and with a pair's two barriers related by its measured gap, and were 0.45 eV off for electrons and 0.53 for holes (root mean square), with the largest misses on wide gaps. Their differences between two substrates under one metal beat predicting none, though for electrons only narrowly without the gaps of over 5 eV, but those between two metals on one substrate didn't: they were 0.44 eV off against 0.38, though 70% of those measured at 0.2 eV or more had the right sign. The works were compared with those of 62 pairs, mostly from liquid drops on ceramics or glass and then raised by 28% (the median by which the solid metals' calculated surface energies exceed their liquids' measured surface tensions), and were 0.76 J/m² too high on average, most of all on nitrides, SiC and diamond, and their differences were worse than predicting none (1.04 against 0.54 J/m²). The dipole is unchecked. Where two metals' barriers were calculated to differ by 0.65 eV or more, the measured difference was typically a third of that, so a ranking of metals is the calculation's, and may not hold in real contacts. The 25 electron barriers that were calculated at 0.6 eV or less, with 1.5 eV or more for holes, were 0.5 eV too low on average. About a fifth of the library was added after this comparison: most of its magnets, ordered alloys and semimetals, every crystal of over 24 atoms, and those with Pr, Nd or a noble gas. Eleven electron barriers with those metals, seven of them Cr's, were then 0.77 eV off, or 0.43 without Cr on BN, which was 2.2 eV too low. Three more were stopped unfinished.", "properties": {"electron barrier": {"bar": "missed, with an error in a change of substrate of 0.63 eV, against a bar of 0.40 and 1.31 for predicting no change", "least_change_taken_as_resolved": "0.65 eV"}, "hole barrier": {"bar": "missed, with an error in a change of substrate of 0.80 eV, against a bar of 0.40 and 1.71 for predicting no change", "least_change_taken_as_resolved": "0.8 eV"}}, "failed": {"a barrier's change between two metals on one substrate": "an error of 0.44 eV, against a bar of 0.40 and 0.38 for predicting no change", "work of separation": "an error in a change of 1.04 J/m², against a bar of 0.45 and 0.54 for predicting no change"}}, "warnings": ["Nothing tests how far the two crystals would react in time, or whether this interface could be grown. Other faces, endings or oxygen contents can give very different values."], "caution": "Some of these results are doubtful; see the notes after them.", "substrate": {"formula": "LaOBr", "space_group": "P4/nmm", "lattice_lengths_A": [4.143, 4.143, 7.401], "face": "(001)", "cells_in_the_ending": 1, "outer_planes_before_relaxing": "Br, La at 1.5 Å, O₂ at 2.7 Å", "on_the_relaxed_bare_face": "each element's outermost atom lies at a depth of 0.0 Å for Br, 1.6 Å for La and 2.8 Å for O", "hse06_gap_eV": 5.02, "r2scan_rvv10_gap_without_spin_orbit_coupling_eV": 4.18, "spin_orbit_coupling_included": true, "bare_ionisation_energy_eV": 7.65, "bare_electron_affinity_eV": 2.63}, "film": {"formula": "NbN", "space_group": "P-6m2", "lattice_lengths_A": [2.948, 2.948, 2.873], "face": "(10-10)", "cells_in_the_ending": 1, "outer_planes_before_relaxing": "N, Nb at 0.9 Å, N at 2.6 Å", "on_the_relaxed_bare_face": "each element's outermost atom lies at a depth of 0.0 Å for N and 0.6 Å for Nb", "note": "The lattice lengths are the unstrained crystal's, and the bare levels the strained film's.", "bare_work_function_eV": 5.51}, "fit": "2 cells of NbN(10-10) on 1 of LaOBr(001), with [1-21-3] along [100], in 17.2 Å² and 38 atoms; the film is strained by +2.0% and −0.6% in the plane and −0.2% along its normal", "values": {"electron_barrier_eV": 2.37, "hole_barrier_eV": 2.66, "work_of_separation_J_per_m2": 0.34, "shortest_distance_across_A": 3.38, "interface_dipole_eV": 0.52}, "standard_errors": {}, "definitions": {"electron_barrier_eV": "The substrate's conduction edge less the Fermi level.", "hole_barrier_eV": "The Fermi level less the substrate's valence edge.", "work_of_separation_J_per_m2": "The energy to part the interface into two relaxed slabs, with the film still strained.", "shortest_distance_across_A": "The shortest distance between an atom of the substrate and one of the film.", "interface_dipole_eV": "How far joining raises the film's levels against the substrate's, from where a common vacuum level puts them."}, "search": ["the learned potential PET-MAD, with D3's dispersion, relaxed 32 placings, and has a work of separation of 0.45 J/m² for this one", "LaOBr ends, before relaxing and in one cell of its face, in Br, La at 1.5 Å, O₂ at 2.7 Å", "NbN ends, before relaxing and in one cell of its face, in N, Nb at 0.9 Å, N at 2.6 Å"], "other_endings": [], "bonding": "shortest distance across 3.38 Å (Nb–Br, the film's atom first); contacts within 1.17 times their covalent radii and 0.7 Å of both atoms' shortest: none", "structure": {"cell_A": [[4.143, 0.0, 0.0], [0.0, 4.143, 0.0], [0.0, 0.0, 48.0]], "symbols": "Br La O O La Br Br La O O La Br Br La O O La Br Nb N Nb N Nb N Nb N Nb N Nb N Nb N Nb N Nb N Nb N", "substrate_atoms": 18, "positions_from_the_learned_potential_A": [[2.07, 0.0, 7.12], [0.0, 2.07, 8.71], [0.01, 0.0, 9.91], [2.08, 2.07, 9.91], [2.07, 0.0, 11.11], [0.0, 2.07, 12.6], [2.07, 0.0, 14.63], [0.0, 2.07, 16.12], [0.0, 0.0, 17.32], [2.07, 2.07, 17.32], [2.07, 0.0, 18.51], [0.0, 2.07, 20.0], [2.07, 0.0, 22.03], [0.0, 2.07, 23.51], [0.01, 0.0, 24.72], [2.08, 2.07, 24.71], [2.07, 0.0, 25.91], [0.0, 2.07, 27.4], [4.14, 2.08, 40.88], [2.07, 2.08, 40.05], [3.1, 3.11, 38.36], [1.03, 3.11, 37.5], [4.14, 2.08, 35.81], [2.07, 2.08, 34.96], [3.11, 3.11, 33.25], [1.03, 3.11, 32.42], [2.07, 0.0, 30.68], [2.07, 2.07, 30.05], [2.07, 0.01, 40.88], [4.14, 0.01, 40.05], [1.03, 1.04, 38.36], [3.1, 1.04, 37.5], [2.07, 0.0, 35.81], [4.14, 0.0, 34.96], [1.03, 1.04, 33.25], [3.11, 1.04, 32.42], [4.14, 2.08, 30.64], [4.14, 0.0, 30.06]], "relaxed_positions_A": [[2.07, 0.0, 7.12], [0.0, 2.07, 8.71], [0.01, 0.0, 9.91], [2.08, 2.07, 9.91], [2.07, 0.0, 11.11], [0.0, 2.07, 12.6], [2.07, 0.0, 14.63], [0.0, 2.07, 16.12], [0.0, 0.0, 17.32], [2.07, 2.07, 17.32], [2.07, 0.0, 18.51], [0.0, 2.07, 20.0], [2.07, 0.0, 22.03], [-0.0, 2.07, 23.5], [-0.0, 0.0, 24.69], [2.07, 2.07, 24.69], [2.07, 0.0, 25.88], [-0.0, 2.07, 27.42], [4.14, 2.08, 41.03], [2.07, 2.08, 40.21], [3.1, 3.11, 38.52], [1.03, 3.11, 37.66], [4.14, 2.08, 35.97], [2.07, 2.07, 35.12], [3.1, 3.11, 33.41], [1.03, 3.11, 32.59], [2.07, 0.0, 30.83], [2.07, 2.07, 30.24], [2.07, 0.01, 41.03], [4.14, 0.0, 40.21], [1.03, 1.04, 38.52], [3.1, 1.04, 37.66], [2.07, 0.0, 35.97], [4.14, 0.0, 35.12], [1.03, 1.04, 33.41], [3.1, 1.04, 32.59], [4.14, 2.07, 30.79], [4.14, 0.0, 30.24]], "largest_force_eV_per_A": 0.033}, "notes_on_the_results": {"known_limit": "Against measurements of liquid metals on crystals with a gap, this method's works of separation did worse than predicting no change. They are those of ideal, clean faces, and can be many times the measured ones, above all on diamond, SiC and nitrides. "}, "run_times": ["structure search with the learned potential PET-MAD and D3 (38 atoms): 77 s on 16 vCPUs (AMD EPYC).", "r²SCAN+rVV10 potentials and edges of a bulk crystal in our DFT code (6 atoms): 14 s on 16 vCPUs (Intel Xeon).", "HSE06 band edges of a bulk crystal in our DFT code (6 atoms): 6 s on 16 vCPUs (AMD EPYC).", "r²SCAN+rVV10 relaxation of a slab in our DFT code, 3 runs (18 to 38 atoms): 32 to 105 s each on 16 vCPUs (AMD EPYC, Intel Xeon).", "r²SCAN+rVV10 single point of a slab in our DFT code, 3 runs (18 to 38 atoms): 17 to 59 s each on 16 vCPUs (AMD EPYC, Intel Xeon)."]}